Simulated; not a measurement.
{"film": "amorphous In–Zn oxide (In:Zn = 2:1)", "defect": "an oxygen vacancy", "series": "Oxygen vacancies in amorphous In–Zn oxide (In:Zn = 2:1), from site to site", "method": "Plane-wave PAW DFT in our DFT code, at the one k-point (¼, ¼, ¼) and at the film's own fixed lattice. r²SCAN found the structures, with the middle of a smooth cutoff at 330 eV in the searches and then at 540 eV. HSE06, DD-PBE0 and HISS are single points at those structures, at 510 eV. DD-PBE0 has 1/ε∞ = 0.246 of exact exchange, by the film's calculated ε∞, and HISS is a double range-separated hybrid. An even number of electrons was relaxed without spin, and then tested for a lower magnetic state in r²SCAN, but in the hybrids only at saddles with a narrow gap. \"HSE06, relaxed\" is no single point, but has each structure converged again in HSE06. At each charge DFT relaxed starting structures about the site, and for a full shell that stayed there a learned potential proposed more. The lowest form at the site was taken, which needn't be the lowest in the cell. Where hops were searched, it then settled, step by step, into any lower minimum that it reaches with its electrons kept, either over less than 0.2 eV or, if that minimum is no hop away, by a way no higher than its lowest hop. Values are for the settled form unless they say otherwise. A vacancy lies at that O site of the perfect film which is left over when all O are matched to those by the least movement, so it can move while trapped electrons stay on some of the same metals. An ionised one often settles at another site, and its main level then includes that move. Annealing, which wasn't done, would let an ionised one find lower sites and the glass close up further about it, and so raise its levels. A hop moves an O or H by over 1.5 Å to another site, or changes what an H is bonded to. It keeps any trapped electrons at every minimum and saddle on its way, and in r²SCAN has a barrier back of at least 0.15 eV. Its barrier is r²SCAN's highest saddle over the start, with no zero-point energy or correction for images. Where it has several, those within 0.1 eV of that one were tested too, and some lower ones, as where its prefactor is large. Its rate adds the waiting time over any of them that lengthens the wait by a quarter or more in some method. An untested one may still be the slowest. A rate is along that one way, and counts no time in any minimum but the start. A hop's end may fall further. A single hop may be undone, so these aren't the activation energies of diffusion. Climbing-image nudged elastic bands (NEBs) ran towards the likeliest neighbouring minima. A saddle was sought at each hump, and any that converged was relaxed down both sides, until saddles, or NEBs with no hump, joined the two ends, or a few rounds had run. The lowest hops found are given, with each sort of end in turn. Rates are from harmonic transition-state theory with quantum modes and no thermal expansion, times Skodje and Truhlar's tunnelling factor for a parabolic barrier. A prefactor is one saddle's rate divided by exp(−barrier/kT), so it includes the zero-point energy, which the barrier leaves out. Every method's rate has r²SCAN's prefactor, in which any other mode within 15 cm⁻¹ of zero counts as 15. The modes are the whole cell's, at the lower cutoff. Structures and charges are r²SCAN's. In, Ga and Zn count as bonded to O within 2.65, 2.35 and 2.5 Å, and to H within 2.45, 2.2 and 2.25. A bond to O is broken or made if it passes that by 0.15 Å on both sides. Coordinates are in Å from the O, the vacant site, the H or the middle of two H.", "film's_making": "The film is modelled by 8 cubic, periodic and stoichiometric cells of 168 atoms, with no surface and no hydrogen of their own. A learned potential cooled each from a melt, at 30 K/ps from 1,900 to 700 K, at no pressure. Most compositions were cooled more slowly, but those like this one then tend to crystallise. r²SCAN relaxed the cells to zero pressure, though a cube keeps a shear stress of about 1 GPa, and aged them: it put a vacancy (neutral, and +2) or a proton at each O, or a hydride beside each metal atom, relaxed, undid that and relaxed again, and kept any form that was over 0.04 eV lower with no O–O or metal–metal bond. A wider search can still find lower ones. A sputtered or ALD film isn't made so, and its structure may differ.", "known_errors": "At 34 sites r²SCAN's search was repeated with twice the effort and another seed. Of their 50 lowest barriers, 37 stayed within 0.05 eV. The rest moved by a median of 24%, and three several-fold, mostly as the defect began in another form. At the full cutoff and with opposite finite differences, 12 hops' r²SCAN prefactors moved by 0.08 of a decade (root mean square; 20%), but the harmonic approximation itself wasn't tested. Converged again in cells eight times as large, in r²SCAN at the lower cutoff, 61 barriers moved by 0.10 eV (root mean square; 12% of their mean), and most where the defect rearranges the film widely. Nine more had saddles whose filled level lay over r²SCAN's conduction edge or within 0.3 eV of it, and at least four of those ionised. Even with their electrons kept at the defect, the nine fell by 25% on average (17% in HSE06 at those structures), and two by over 75%. At the same structures, 31 r²SCAN barriers differed in VASP by 0.05 eV (root mean square; 6%). Against the RPA at the same structures, 36 barriers of defects with H were on average 12% lower in r²SCAN, and 7 to 8% in HSE06 and DD-PBE0, while HISS's scattered by 12%. For 24 of bare vacancies, the root mean square difference was 5% in HSE06 and DD-PBE0, 10% in r²SCAN and 14% in HISS. ", "lab_check": "We found no measured barrier or rate that is known to be this defect's, so these values are unchecked. Models of films' anneals and transistors' drift that were built on like calculations have missed their tests against measurements.", "cell": {"atoms": "In48 Zn24 O96", "side_Å": 13.02, "film's_density_g/cm³": 6.48}, "site": "cell 4, site 95 (In3), an O that was chosen at random, apart from its cell's others", "charges": [{"charge": "+2", "start": {"vacant_O_site_in_the_perfect_film": {"its_metals_(and_how_many_O_each_has)": "In at 2.08 Å (5 O), In at 2.09 Å (5 O), In at 2.16 Å (6 O)", "Bader_charge_e": -1.29, "electron's_potential_energy_over_the_mean_at_O_eV": 0.56}}, "search": "11 relaxations at neighbouring places, 20 NEBs and 29 saddles", "hops": [{"hop": "the vacancy moves", "saddles_on_the_way": 1, "film's_change": {"furthest_move": "O by 1.72 Å", "move_over_0.5_Å": "2 O and 1 Zn", "bonds_broken": "1 In–O and 2 Zn–O", "bonds_made": "3 Zn–O"}, "saddle": {"its_unstable_mode_moves_most": "O", "moving_O's_metals": "In at 1.97 Å (5 O), In at 2.03 Å (5 O), Zn at 2.36 Å (5 O)", "atoms_within_3.5_Å_of_the_moving_O_xyz": "O 0.00 0.00 0.00; In 0.74 -0.78 -1.65; In 1.01 1.29 1.20; Zn -1.68 -0.10 1.65; O -1.12 1.80 1.63; O -2.71 -0.72 0.19; Zn -2.62 0.73 -1.11; O -0.73 -2.37 -1.75; O 1.38 -0.04 2.75; O -1.06 -2.11 1.98; Zn 0.81 -1.89 2.34; O 1.00 2.97 0.00; O 2.76 0.78 -1.58; In -1.89 -2.75 0.12; O 2.12 -2.33 -1.25", "imaginary_wavenumber_cm⁻¹": 57}, "end": {"metals_about_the_emptied_site": "In2Zn"}, "end_over_the_start_eV": {"r²SCAN": 0.0, "HSE06": 0.02, "DD-PBE0": 0.01, "HISS": 0.05}, "barrier_eV": {"r²SCAN": 0.27, "HSE06": 0.2, "DD-PBE0": 0.21, "HISS": 0.17, "HSE06, relaxed": 0.2}, "barrier's_range_across_methods": {"eV": 0.1, "percent_of_their_mean": 46}, "zero-point_change_eV": 0.01, "rates": {"100 °C": {"prefactor_THz": 1.2, "log10_of_the_rate_per_second": {"r²SCAN": 8.5, "HSE06": 9.3, "DD-PBE0": 9.3, "HISS": 9.8, "HSE06, relaxed": 9.4}, "range_in_decades": 1.3}, "250 °C": {"prefactor_THz": 1.3, "log10_of_the_rate_per_second": {"r²SCAN": 9.5, "HSE06": 10.1, "DD-PBE0": 10.1, "HISS": 10.5, "HSE06, relaxed": 10.2}, "range_in_decades": 0.9}, "400 °C": {"prefactor_THz": 1.3, "log10_of_the_rate_per_second": {"r²SCAN": 10.1, "HSE06": 10.6, "DD-PBE0": 10.6, "HISS": 10.8, "HSE06, relaxed": 10.6}, "range_in_decades": 0.7}}, "notes": ["At the end, relaxing in HSE06 led to another structure, with a move of 0.5 Å, so that has no value."]}, {"hop": "the vacancy moves", "saddles_on_the_way": 1, "film's_change": {"furthest_move": "O by 2.12 Å", "move_over_0.5_Å": "1 O", "bonds_broken": "2 In–O", "bonds_made": "1 In–O"}, "saddle": {"its_unstable_mode_moves_most": "O", "moving_O's_metals": "In at 1.98 Å (4 O), In at 2.02 Å (5 O)", "atoms_within_3.5_Å_of_the_moving_O_xyz": "O 0.00 0.00 0.00; In -1.84 0.73 0.11; In 1.47 0.55 1.28; In 1.59 1.86 -1.80; O 2.28 -1.35 1.52; O 2.89 1.02 -0.25; In 0.27 -2.75 1.37; O 0.38 0.77 3.13; O -0.40 1.93 -2.67; O -2.88 0.43 -1.62; O 0.79 -3.22 -0.57; In -1.39 0.18 -3.12; O -2.75 0.53 2.01", "imaginary_wavenumber_cm⁻¹": 138}, "end": {"metals_about_the_emptied_site": "In4"}, "end_over_the_start_eV": {"r²SCAN": 0.12, "HSE06": 0.17, "DD-PBE0": 0.17, "HISS": 0.24, "HSE06, relaxed": 0.17}, "barrier_eV": {"r²SCAN": 0.44, "HSE06": 0.45, "DD-PBE0": 0.45, "HISS": 0.53, "HSE06, relaxed": 0.45}, "barrier's_range_across_methods": {"eV": 0.09, "percent_of_their_mean": 19}, "zero-point_change_eV": -0.02, "rates": {"100 °C": {"prefactor_THz": 9.5, "log10_of_the_rate_per_second": {"r²SCAN": 7.0, "HSE06": 6.9, "DD-PBE0": 6.9, "HISS": 5.8, "HSE06, relaxed": 6.9}, "range_in_decades": 1.2}, "250 °C": {"prefactor_THz": 9.1, "log10_of_the_rate_per_second": {"r²SCAN": 8.7, "HSE06": 8.6, "DD-PBE0": 8.6, "HISS": 7.9, "HSE06, relaxed": 8.6}, "range_in_decades": 0.8}, "400 °C": {"prefactor_THz": 8.9, "log10_of_the_rate_per_second": {"r²SCAN": 9.7, "HSE06": 9.6, "DD-PBE0": 9.6, "HISS": 9.0, "HSE06, relaxed": 9.6}, "range_in_decades": 0.7}}}, {"hop": "the vacancy moves", "saddles_on_the_way": 2, "film's_change": {"furthest_move": "O by 1.86 Å", "move_over_0.5_Å": "4 O and 1 In", "bonds_broken": "4 In–O and 1 Zn–O", "bonds_made": "3 In–O and 1 Zn–O"}, "saddle": {"its_unstable_mode_moves_most": "O", "moving_O's_metals": "Zn at 1.98 Å (4 O), Zn at 2.15 Å (5 O), In at 2.19 Å (5 O)", "atoms_within_3.5_Å_of_the_moving_O_xyz": "O 0.00 0.00 0.00; Zn -0.75 0.75 1.67; Zn -0.27 0.21 -2.12; In -0.46 -2.13 -0.18; In 2.36 -0.80 1.13; O 0.23 -1.85 -2.18; O 1.03 -2.46 1.22; In 0.63 2.95 -0.12; O -0.28 2.40 -1.85; In -3.07 -0.12 -0.55; O -2.78 0.58 1.35; O -0.28 2.64 1.72; O -0.79 -0.66 3.02; O -2.24 0.29 -2.39; O 3.10 -0.93 -0.78; O -1.81 -2.62 1.33", "imaginary_wavenumber_cm⁻¹": 90}, "end": {"metals_about_the_emptied_site": "In2Zn2"}, "end_over_the_start_eV": {"r²SCAN": -0.49, "HSE06": -0.61, "DD-PBE0": -0.6, "HISS": -0.76, "HSE06, relaxed": -0.6}, "barrier_eV": {"r²SCAN": 0.52, "HSE06": 0.48, "DD-PBE0": 0.48, "HISS": 0.54, "HSE06, relaxed": 0.46}, "barrier's_range_across_methods": {"eV": 0.08, "percent_of_their_mean": 17}, "zero-point_change_eV": -0.05, "rates": {"100 °C": {"prefactor_THz": 160.0, "log10_of_the_rate_per_second": {"r²SCAN": 7.1, "HSE06": 7.8, "DD-PBE0": 7.7, "HISS": 6.9, "HSE06, relaxed": 8.0}, "range_in_decades": 1.1}, "250 °C": {"prefactor_THz": 150.0, "log10_of_the_rate_per_second": {"r²SCAN": 9.1, "HSE06": 9.6, "DD-PBE0": 9.5, "HISS": 8.9, "HSE06, relaxed": 9.7}, "range_in_decades": 0.8}, "400 °C": {"prefactor_THz": 140.0, "log10_of_the_rate_per_second": {"r²SCAN": 10.2, "HSE06": 10.6, "DD-PBE0": 10.5, "HISS": 10.1, "HSE06, relaxed": 10.7}, "range_in_decades": 0.6}}}]}, {"charge": "0", "start": {"vacant_O_site_in_the_perfect_film": {"its_metals_(and_how_many_O_each_has)": "In at 2.08 Å (5 O), In at 2.09 Å (5 O), In at 2.16 Å (6 O)", "Bader_charge_e": -1.29, "electron's_potential_energy_over_the_mean_at_O_eV": 0.56}, "trapped_electrons": {"of_the_highest_filled_level": "In with 3 O has 24% (and gains 0.85 e), In with 4 O has 9% (and gains 0.27 e)", "closest_of_those_metals": "In–In at 3.34 Å, against 4.08 in the perfect film"}}, "search": "12 relaxations at neighbouring places, 10 NEBs and 16 saddles", "ionising": "It can give electrons to the conduction band. In r²SCAN the lowest such way found has its top 0.22 eV over the start. That is only an upper bound, and has no rate, since the band lies well over its true edge at this k-point.", "hops": "None with a converged saddle and its electrons trapped all the way was found within about 3.5 eV, which doesn't show that there is none."}], "note_on_the_runs": "A run of rough relaxations has up to four, with the time of all and the steps of the longest.", "run_times": ["rough r²SCAN relaxations of a search, in our DFT code, 6 runs (167 atoms): 302 to 586 s each on 4 vCPUs (AMD EPYC).", "rough r²SCAN bands, with their saddles and descents, in our DFT code, 30 runs (167 atoms): 221 to 1,208 s each on 8 vCPUs (AMD EPYC, Intel Xeon).", "r²SCAN saddle search and single point, in our DFT code, 4 runs (167 atoms): 184 to 205 s each on 8 vCPUs (AMD EPYC).", "single points in HSE06, DD-PBE0, HISS, with the search for lower states, in our DFT code, 6 runs (167 atoms): 36 to 56 s each on one H200.", "HSE06 saddle search and single point, in our DFT code, 3 runs (167 atoms): 26 to 38 s each on one H200.", "r²SCAN relaxation and single point, in our DFT code, 3 runs (167 atoms): 140 to 227 s each on 8 vCPUs (AMD EPYC).", "HSE06 relaxation and single point, in our DFT code, 3 runs (167 atoms): 20 to 37 s each on one H200.", "the whole cell's rough r²SCAN force constants, by finite differences, in our DFT code, 4 runs (167 atoms): 168 to 190 s each on one H200."]}